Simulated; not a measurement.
{"property": "wetting of a surface by a metal: the energies of its first pseudomorphic layers", "metal": "Ti", "substrate": "TiN(111), with a full layer of O in the places of the next N", "series": ["Whole layers on TiN(111), with a full layer of O in the places of the next N, by the metal", "Whole layers of Ti, by the substrate"], "slab": "The slab was cut from the bulk crystal, with 7 atomic layers, of which 4 are Ti. The lowest 3 are held at the bulk's places. A held layer of O covers its back. Its cell has 9 atoms. The full, ordered layer is an idealised ending.", "method": "Plane-wave PAW DFT, with a dipole correction, a 16×16 k-mesh and 0.15 eV of Gaussian smearing, from which the energies are extrapolated to none. r²SCAN+rVV10 (cutoff 570 eV) chose the structures. PBEsol (510 eV), rev-vdW-DF2 (510 eV) and RPBE (510 eV) relaxed those again wherever they give a value, with no wider search. All are on r²SCAN+rVV10's lattice. In the DFT code each final energy had a search for lower electronic states with collinear spins, which doesn't try every magnetic order. There is no spin–orbit, zero-point or thermal term, and no vibrations were calculated. The free atom is in each method's lowest state, which needn't be the real atom's.", "search": "Each layer has one atom in the face's smallest cell. It was relaxed from several symmetric places on each of the lowest stacks so far. Each method then relaxed the best again from a shifted start with no symmetry, while the other places may be saddles. The face's smallest cell allows nothing with a longer period, such as a slightly denser or looser layer, a dislocation, a ripple, or an alloy or antiferromagnetic order within a layer, any of which could lie lower. The clean face is unreconstructed too, which favours wetting where the real one reconstructs.", "definitions": "A layer's energy is the best stack's with it less the best without it, for each atom, over the unstrained bulk metal. If the first is negative, a whole layer is lower than large islands on this bare surface, so the metal wets it in equilibrium. If it's positive, this pseudomorphic layer alone doesn't wet.", "known_errors": "This method missed our own mark against measurements. In r²SCAN+rVV10 the first layer's sign gave the observed growth in 29 of 35 pairs, and wrongly said 'wets' in 1 and 'does not wet' in 5, while guessing that metals alone are wetted gets 29. Most of the latter misses are cobalt's. Real growth needn't be in equilibrium, and no nitride or carbide was among those pairs. On twelve of their own faces, metals' layers, which should be zero, were within 0.04 eV of it (about 1% of their cohesive energies). The smallest cell can hold a layer that isn't stable. ", "layers'_energies_over_the_bulk_metal_eV": {"layer 1": {"r²SCAN+rVV10": 0.43, "PBEsol": 0.45, "rev-vdW-DF2": 0.4, "RPBE": 0.66}, "layer 2": {"r²SCAN+rVV10": -0.52, "PBEsol": -0.39, "rev-vdW-DF2": -0.41, "RPBE": -0.43}, "layer 3": {"r²SCAN+rVV10": 0.12, "PBEsol": 0.05, "rev-vdW-DF2": 0.05, "RPBE": 0.07}}, "agreement_on_the_sign": {"layer 1": "all 4 methods agree", "layer 2": "all 4 methods agree", "layer 3": "all 4 methods agree"}, "first_layer's_change_of_the_surface_energy_J_per_m2": {"r²SCAN+rVV10": 0.89, "PBEsol": 0.93, "rev-vdW-DF2": 0.82, "RPBE": 1.36}, "first_layer's_binding_against_free_atoms_eV": {"r²SCAN+rVV10": 4.45, "PBEsol": 5.38, "rev-vdW-DF2": 4.99, "RPBE": 4.16}, "free_atom's_unpaired_electrons": {"r²SCAN+rVV10": 4.0, "PBEsol": 4.0, "rev-vdW-DF2": 3.5, "RPBE": 3.7}, "bulk_metal_cohesive_energy_eV": {"r²SCAN+rVV10": 4.88, "PBEsol": 5.82, "rev-vdW-DF2": 5.38, "RPBE": 4.81}, "in_r²SCAN+rVV10": {"surface_cell_ang": [[2.587, -1.494], [0.0, 2.987]], "bulk_metal": "hcp, with a = 2.928 Å and c = 4.625 Å", "principal_strains_of_the_layers_percent": {"against its own hcp (0001)": [2.0, 2.0]}, "clean_slab": {"work_function_eV": 5.64}, "with 1 layer": {"neighbours_beneath_from_the_first_layer_up": ["3 O at 2.16 Å, and straight above N at a depth of 3.75 Å"], "top_layer's_other_places_over_this_one_eV": {"1 O at 1.88 Å, and straight above O at a depth of 1.88 Å": 0.04, "3 O at 2.20 Å, and straight above Ti at a depth of 2.76 Å": 0.09}, "Hirshfeld_moments_from_the_first_layer_up_muB": [0.91], "top_layer's_d_band_centre_within_-10_to_8_eV_of_the_Fermi_level_eV": 0.78, "work_function_eV": 4.38, "atoms_ang": ["O 0.000 0.000 2.000", "Ti 1.725 0.000 2.950", "N 0.862 1.494 4.170", "Ti 0.000 0.000 5.389", "N 1.725 0.000 6.618", "Ti 0.862 1.494 7.850", "N 0.000 0.000 9.069", "Ti 1.725 0.000 10.196", "O 0.862 1.494 11.518", "Ti 2.587 -1.494 12.824"]}, "with 2 layers": {"neighbours_beneath_from_the_first_layer_up": ["3 O at 2.17 Å, and straight above N at a depth of 3.79 Å", "3 Ti at 2.77 Å, and straight above Ti at a depth of 4.83 Å"], "bader_charges_from_the_first_layer_up_e": [0.72, 0.0], "Hirshfeld_moments_from_the_first_layer_up_muB": [-0.26, 1.5], "top_layer's_d_band_centre_within_-10_to_8_eV_of_the_Fermi_level_eV": 1.16, "work_function_eV": 3.95, "atoms_ang": ["O 0.000 0.000 2.000", "Ti 1.725 0.000 2.950", "N 0.862 1.494 4.170", "Ti 0.000 0.000 5.389", "N 1.725 0.000 6.619", "Ti 0.862 1.493 7.856", "N 0.000 0.000 9.066", "Ti 1.725 0.000 10.186", "O 0.862 1.493 11.530", "Ti 2.587 -1.494 12.854", "Ti 4.312 -4.481 15.019"]}, "with 3 layers": {"neighbours_beneath_from_the_first_layer_up": ["3 O at 2.16 Å, and straight above N at a depth of 3.76 Å", "3 Ti at 2.87 Å, and straight above Ti at a depth of 4.92 Å", "3 Ti at 2.80 Å, and straight above Ti at a depth of 4.50 Å"], "Hirshfeld_moments_from_the_first_layer_up_muB": [0.11, -0.15, 1.26], "top_layer's_d_band_centre_within_-10_to_8_eV_of_the_Fermi_level_eV": 1.17, "work_function_eV": 4.11, "atoms_ang": ["O 0.000 0.000 2.000", "Ti 1.725 0.000 2.950", "N 0.862 1.494 4.170", "Ti 0.000 0.000 5.389", "N 1.725 0.000 6.618", "Ti 0.862 1.494 7.850", "N 0.000 0.000 9.067", "Ti 1.724 0.000 10.194", "O 0.862 1.494 11.521", "Ti 2.587 -1.494 12.822", "Ti 4.311 -4.480 15.113", "Ti 5.174 -5.974 17.318"]}}, "run_times": ["r²SCAN+rVV10 relaxation of a clean slab (9 atoms): 68 s on 16 vCPUs (AMD EPYC).", "r²SCAN+rVV10 relaxation of whole layers, with the search for lower states, in the DFT code, 34 runs (10 to 12 atoms): 179 to 1,783 s each on 8 vCPUs (AMD EPYC, Intel Xeon).", "r²SCAN+rVV10 relaxation of whole layers from a shifted start, with no symmetry, in the DFT code, 3 runs (10 to 12 atoms): 114 to 174 s each on 8 vCPUs (AMD EPYC).", "PBEsol relaxation of a clean slab (9 atoms): 6 s on 16 vCPUs (AMD EPYC).", "PBEsol relaxation of whole layers, with the search for lower states, in the DFT code, 3 runs (10 to 12 atoms): 89 to 218 s each on 8 vCPUs (AMD EPYC).", "PBEsol relaxation of whole layers from a shifted start, with no symmetry, in the DFT code, 3 runs (10 to 12 atoms): 68 to 213 s each on 8 vCPUs (AMD EPYC).", "rev-vdW-DF2 relaxation of a clean slab (9 atoms): 8 s on 16 vCPUs (AMD EPYC).", "rev-vdW-DF2 relaxation of whole layers, with the search for lower states, in the DFT code, 3 runs (10 to 12 atoms): 143 to 226 s each on 8 vCPUs (AMD EPYC).", "rev-vdW-DF2 relaxation of whole layers from a shifted start, with no symmetry, in the DFT code, 3 runs (10 to 12 atoms): 67 to 271 s each on 8 vCPUs (AMD EPYC).", "RPBE relaxation of a clean slab (9 atoms): 7 s on 16 vCPUs (AMD EPYC).", "RPBE relaxation of whole layers, with the search for lower states, in the DFT code, 3 runs (10 to 12 atoms): 91 to 401 s each on 8 vCPUs (AMD EPYC, Intel Xeon).", "RPBE relaxation of whole layers from a shifted start, with no symmetry, in the DFT code, 3 runs (10 to 12 atoms): 63 to 107 s each on 8 vCPUs (AMD EPYC).", "r²SCAN+rVV10 single point of a clean slab, with the search for lower states, in the DFT code (9 atoms): 57 s on 16 vCPUs (AMD EPYC).", "r²SCAN+rVV10 states of a free atom in the DFT code (1 atoms): 54 s on 8 vCPUs (AMD EPYC).", "r²SCAN+rVV10 relaxation of a bulk metal in the DFT code (2 atoms): 18 s on 8 vCPUs (AMD EPYC).", "PBEsol single point of a clean slab, with the search for lower states, in the DFT code (9 atoms): 28 s on 16 vCPUs (AMD EPYC).", "PBEsol states of a free atom in the DFT code (1 atoms): 69 s on 8 vCPUs (AMD EPYC).", "PBEsol relaxation of a bulk metal in the DFT code (2 atoms): 9 s on 8 vCPUs (AMD EPYC).", "rev-vdW-DF2 single point of a clean slab, with the search for lower states, in the DFT code (9 atoms): 32 s on 16 vCPUs (AMD EPYC).", "rev-vdW-DF2 states of a free atom in the DFT code (1 atoms): 124 s on 8 vCPUs (AMD EPYC).", "rev-vdW-DF2 relaxation of a bulk metal in the DFT code (2 atoms): 12 s on 8 vCPUs (AMD EPYC).", "RPBE single point of a clean slab, with the search for lower states, in the DFT code (9 atoms): 29 s on 16 vCPUs (AMD EPYC).", "RPBE states of a free atom in the DFT code (1 atoms): 61 s on 8 vCPUs (AMD EPYC).", "RPBE relaxation of a bulk metal in the DFT code (2 atoms): 9 s on 8 vCPUs (AMD EPYC)."]}